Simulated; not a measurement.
{"material": "Fm-3m CaF₂(111) on P4mm BaTiO₃(100)", "family": "junctions of semiconductors and insulators", "design": {"substrate": "BaTiO3", "film": "CaF2", "fit": 1}, "method": "One abrupt interface between two stoichiometric slabs in vacuum, at 0 K, with the film strained to the substrate. Indices are on the axes of each space group's standard setting. Each crystal was relaxed beforehand in r²SCAN+rVV10 in VASP. The learned potential PET-MAD ranked its faces and endings, and with D3 chose the arrangement, and but for magnetic metals and some other magnets set the film's thinning and inner displacements and each slab's far face, which DFT holds as they are. r²SCAN+rVV10 in our DFT code (PAW, 480 eV, dipole correction) relaxed up to 6 Å on each side of the interface, and the same atoms of each slab alone, for up to three pairs of endings. The values are those of the pair with the highest work of separation less the cost of its two cuts, which is the potential's less what the bare slabs gain in DFT. Band edges are those of the unstrained bulk crystals in HSE06, plus any spin–orbit shift from r²SCAN in VASP, lined up by the atoms' potentials in each slab's middle, and followed to the interface along any field there.", "check_against_measurements": {"summary": "The valence offsets were compared with published measurements on 103 pairs, whatever face was measured, and the conduction offsets on 40, many of them derived from measured gaps. They were 0.91 and 0.93 eV off (root mean square). Half of the valence offsets were within 0.38 eV, but 19 missed by over 1 eV, and the worst by 3.9 eV. Sorted afterwards, those with a face that is said to be made neutral by a partly filled plane, or with a warning of a field, did no better than predicting no change, and those with a gap of over 6 eV were about 1.2 eV off. The work and the dipole are unchecked. About a fifth of the library was added after this comparison: most of its magnets, ordered alloys and semimetals, every crystal of over 24 atoms, and those with Pr, Nd or a noble gas.", "properties": {"valence offset": {"bar": "missed, with a mean error in a change of 0.92 eV, against a bar of 0.35 and 1.76 for predicting no change", "least_change_taken_as_resolved": "0.95 eV"}, "conduction offset": {"bar": "missed, with a mean error in a change of 0.70 eV, against a bar of 0.35 and 1.42 for predicting no change", "least_change_taken_as_resolved": "0.95 eV"}}}, "known_limit": "Our DFT code often warns that a k-mesh, which is shifted off Γ, lacks the crystal's symmetry. For 107 bulk crystals with that warning, the HSE06 gaps were within 0.1 eV of VASP's. Its effect on the slabs is untested.", "warnings": ["Nothing tests how far the two crystals would react in time, or whether this interface could be grown. Other faces, endings or oxygen contents can give very different values."], "caution": "Some of these results are doubtful; see the notes after them.", "substrate": {"formula": "BaTiO3", "space_group": "P4mm", "lattice_lengths_A": [3.976, 3.976, 4.038], "face": "(100)", "cells_in_the_ending": 1, "outer_planes_before_relaxing": "TiO₂, BaO at 2.0 Å", "on_the_relaxed_bare_face": "each element's outermost atom lies at a depth of 0.0 Å for O, 0.1 Å for Ti and 1.9 Å for Ba", "hse06_gap_eV": 3.28, "r2scan_rvv10_gap_without_spin_orbit_coupling_eV": 2.21, "spin_orbit_coupling_included": true, "bare_ionisation_energy_eV": 7.45, "bare_electron_affinity_eV": 4.17}, "film": {"formula": "CaF2", "space_group": "Fm-3m", "lattice_lengths_A": [5.427, 5.427, 5.427], "face": "(111)", "cells_in_the_ending": 1, "outer_planes_before_relaxing": "F, Ca at 0.8 Å, F at 1.6 Å", "on_the_relaxed_bare_face": "each element's outermost atom lies at a depth of 0.0 Å for F and 0.8 Å for Ca", "note": "The lattice lengths are the unstrained crystal's, and the bare levels the strained film's.", "hse06_gap_eV": 9.49, "r2scan_rvv10_gap_without_spin_orbit_coupling_eV": 7.94, "spin_orbit_coupling_included": false, "bare_ionisation_energy_eV": 9.55, "bare_electron_affinity_eV": 0.05}, "fit": "6 cells of CaF₂(111) on 5 of BaTiO₃(100), with [10-1] along [010], in 80.3 Å² and 233 atoms; the film is strained by +3.6% and +1.2% in the plane and −2.3% along its normal", "values": {"valence_offset_eV": -2.77, "conduction_offset_eV": 3.44, "work_of_separation_J_per_m2": 0.81, "shortest_distance_across_A": 2.01, "interface_dipole_eV": -0.68, "alignment": "straddling (type I), with the lower conduction edge in BaTiO₃ and the higher valence edge in BaTiO₃"}, "standard_errors": {}, "definitions": {"valence_offset_eV": "The film's valence edge less the substrate's.", "conduction_offset_eV": "The film's conduction edge less the substrate's.", "work_of_separation_J_per_m2": "The energy to part the interface into two relaxed slabs, with the film still strained.", "shortest_distance_across_A": "The shortest distance between an atom of the substrate and one of the film.", "interface_dipole_eV": "How far joining raises the film's levels against the substrate's, from where a common vacuum level puts them."}, "search": ["the learned potential PET-MAD, with D3's dispersion, relaxed 32 placings of 2 pairs of endings, and has a work of separation of 0.91 J/m² for this one", "BaTiO₃ ends, before relaxing and in one cell of its face, in TiO₂, BaO at 2.0 Å", "CaF₂ ends, before relaxing and in one cell of its face, in F, Ca at 0.8 Å, F at 1.6 Å"], "other_endings": ["in the same DFT with BaTiO₃ ending in BaO, TiO₂ at 2.0 Å, which ranks 0.46 J/m² behind: valence offset −5.31 eV, conduction offset +0.90 eV, dipole +0.40 eV and work of separation 0.34 J/m², with a bare ionisation energy of 3.83 eV for BaTiO₃ and F–Ba nearest across (its joined cell's furthest atom, of F, moved 0.27 Å)"], "bonding": "shortest distance across 2.01 Å (F–Ti, the film's atom first); contacts within 1.17 times their covalent radii and 0.7 Å of both atoms' shortest: F–Ti 6.2 per nm² at 2.01–2.09 Å, Ca–O 5.0 per nm² at 2.37–2.67 Å", "structure": {"cell_A": [[3.976, 0.0, 0.0], [0.0, 20.19, 0.0], [0.0, 0.0, 50.4]], "symbols": "Ba O Ti O O Ba O Ti O O Ba O Ti O O Ba O Ti O O Ba O Ti O O Ba O Ti O O Ba O Ti O O Ba O Ti O O Ba O Ti O O Ba O Ti O O Ba O Ti O O Ba O Ti O O Ba O Ti O O Ba O Ti O O Ba O Ti O O Ba O Ti O O Ba O Ti O O Ba O Ti O O Ba O Ti O O Ba O Ti O O Ba O Ti O O Ba O Ti O O Ba O Ti O O Ba O Ti O O Ba O Ti O O F Ca F F Ca F F Ca F F Ca F F Ca F F Ca F F Ca F F Ca F F Ca F F Ca F F Ca F F Ca F F Ca F F Ca F F Ca F F Ca F F Ca F F Ca F F Ca F F Ca F F Ca F F Ca F F Ca F F Ca F F Ca F F Ca F F Ca F F Ca F F Ca F F Ca F F Ca F F Ca F F Ca F F Ca F F Ca F F Ca F", "substrate_atoms": 125, "positions_from_the_learned_potential_A": [[0.01, 0.02, 6.84], [1.98, 1.97, 6.8], [2.0, 2.07, 8.69], [1.99, 3.97, 8.7], [3.97, 1.98, 8.71], [0.0, 0.01, 10.75], [1.99, 1.97, 10.74], [1.99, 2.09, 12.71], [1.99, 3.95, 12.71], [0.0, 1.97, 12.71], [0.0, 0.01, 14.69], [1.99, 1.97, 14.69], [1.99, 2.09, 16.68], [1.99, 3.95, 16.68], [0.0, 1.97, 16.68], [0.0, 0.01, 18.67], [1.99, 1.97, 18.67], [1.9, 2.14, 20.7], [2.0, 3.99, 20.7], [0.02, 2.0, 20.64], [3.91, 20.15, 22.62], [1.94, 1.95, 22.59], [1.74, 1.86, 24.56], [1.99, 3.64, 24.87], [3.92, 1.8, 24.47], [0.01, 4.06, 6.84], [1.98, 6.01, 6.8], [2.0, 6.11, 8.69], [1.99, 8.01, 8.7], [3.97, 6.02, 8.71], [0.0, 4.05, 10.75], [1.99, 6.01, 10.74], [1.99, 6.13, 12.71], [1.99, 7.99, 12.71], [0.0, 6.01, 12.71], [0.0, 4.05, 14.69], [1.99, 6.01, 14.69], [1.99, 6.13, 16.68], [1.99, 7.99, 16.68], [0.0, 6.01, 16.68], [0.0, 4.05, 18.67], [1.99, 6.01, 18.67], [1.9, 6.11, 20.68], [2.02, 7.95, 20.68], [0.06, 6.0, 20.72], [3.91, 4.03, 22.9], [2.03, 6.04, 22.79], [1.96, 6.31, 24.67], [2.05, 8.08, 24.73], [0.12, 6.08, 24.83], [0.01, 8.1, 6.84], [1.98, 10.04, 6.8], [2.0, 10.15, 8.69], [1.99, 12.04, 8.7], [3.97, 10.06, 8.71], [0.0, 8.09, 10.75], [1.99, 10.05, 10.74], [1.99, 10.16, 12.71], [1.99, 12.03, 12.71], [0.0, 10.05, 12.71], [0.0, 8.09, 14.69], [1.99, 10.05, 14.69], [1.99, 10.16, 16.68], [1.99, 12.03, 16.68], [0.0, 10.05, 16.68], [0.0, 8.09, 18.67], [1.99, 10.05, 18.67], [1.93, 10.17, 20.65], [2.01, 12.02, 20.63], [0.05, 10.03, 20.64], [3.97, 8.14, 22.73], [2.02, 10.03, 22.61], [1.89, 10.35, 24.52], [1.99, 12.13, 24.28], [0.1, 10.2, 24.59], [0.01, 12.13, 6.84], [1.98, 14.08, 6.8], [2.0, 14.19, 8.69], [1.99, 16.08, 8.7], [3.97, 14.09, 8.71], [0.0, 12.13, 10.75], [1.99, 14.09, 10.74], [1.99, 14.2, 12.71], [1.99, 16.07, 12.71], [0.0, 14.09, 12.71], [0.0, 12.13, 14.69], [1.99, 14.09, 14.69], [1.99, 14.2, 16.68], [1.99, 16.07, 16.68], [0.0, 14.09, 16.68], [0.0, 12.13, 18.67], [1.99, 14.09, 18.67], [1.95, 14.25, 20.63], [2.01, 16.07, 20.61], [0.04, 14.11, 20.63], [3.97, 12.18, 22.58], [2.02, 14.21, 22.62], [2.13, 14.18, 24.54], [2.03, 15.99, 24.81], [3.97, 13.97, 24.67], [0.01, 16.17, 6.84], [1.98, 18.12, 6.8], [2.0, 18.23, 8.69], [1.99, 20.12, 8.7], [3.97, 18.13, 8.71], [0.0, 16.17, 10.75], [1.99, 18.12, 10.74], [1.99, 18.24, 12.71], [1.99, 20.1, 12.71], [0.0, 18.13, 12.71], [0.0, 16.16, 14.69], [1.99, 18.13, 14.69], [1.99, 18.24, 16.68], [1.99, 20.1, 16.68], [0.0, 18.13, 16.68], [0.0, 16.16, 18.67], [1.99, 18.13, 18.67], [1.92, 18.23, 20.65], [1.99, 20.07, 20.65], [0.05, 18.08, 20.64], [0.03, 16.17, 22.73], [2.03, 18.03, 22.62], [1.91, 18.23, 24.57], [1.99, 20.02, 24.51], [0.11, 18.09, 24.61], [2.29, 2.87, 43.6], [0.3, 1.73, 42.84], [2.29, 0.62, 42.08], [0.3, 1.71, 40.54], [2.28, 0.59, 39.79], [2.29, 2.84, 39.04], [2.29, 0.57, 37.46], [2.29, 2.82, 36.72], [0.3, 1.7, 35.98], [2.29, 2.82, 34.4], [0.3, 1.7, 33.66], [2.29, 0.58, 32.92], [0.33, 1.73, 31.28], [2.38, 0.51, 30.57], [2.3, 2.88, 29.54], [2.53, 0.14, 28.33], [2.29, 3.39, 27.24], [1.45, 1.51, 26.56], [0.31, 19.69, 43.6], [2.29, 18.56, 42.84], [0.31, 17.44, 42.08], [2.29, 18.54, 40.54], [0.3, 17.42, 39.79], [0.3, 19.66, 39.04], [0.3, 17.4, 37.46], [0.3, 19.64, 36.72], [2.29, 18.53, 35.98], [0.3, 19.64, 34.4], [2.29, 18.52, 33.66], [0.3, 17.41, 32.92], [2.34, 18.42, 31.29], [0.31, 17.36, 30.54], [0.44, 19.63, 29.91], [0.27, 17.47, 28.21], [0.52, 19.6, 27.53], [2.18, 18.26, 26.56], [2.29, 16.32, 43.6], [0.3, 15.19, 42.84], [2.29, 14.08, 42.08], [0.3, 15.17, 40.54], [2.28, 14.05, 39.79], [2.29, 16.3, 39.04], [2.29, 14.03, 37.46], [2.29, 16.28, 36.72], [0.3, 15.16, 35.98], [2.29, 16.28, 34.4], [0.3, 15.16, 33.66], [2.29, 14.04, 32.92], [0.28, 15.15, 31.35], [2.27, 14.05, 30.65], [2.24, 16.13, 29.7], [0.1, 14.91, 27.64], [2.11, 16.1, 27.4], [2.07, 13.71, 26.56], [0.31, 12.96, 43.6], [2.29, 11.83, 42.84], [0.31, 10.71, 42.08], [2.29, 11.81, 40.54], [0.3, 10.69, 39.79], [0.3, 12.93, 39.04], [0.3, 10.67, 37.46], [0.3, 12.91, 36.72], [2.29, 11.8, 35.98], [0.3, 12.91, 34.4], [2.29, 11.79, 33.66], [0.3, 10.68, 32.92], [2.26, 11.85, 31.33], [0.26, 10.76, 30.62], [0.28, 13.01, 29.72], [0.17, 10.79, 28.33], [0.1, 12.68, 26.95], [2.12, 11.05, 26.46], [2.29, 9.6, 43.6], [0.3, 8.46, 42.84], [2.29, 7.35, 42.08], [0.3, 8.44, 40.54], [2.28, 7.32, 39.79], [2.29, 9.57, 39.04], [2.29, 7.3, 37.46], [2.29, 9.55, 36.72], [0.3, 8.43, 35.98], [2.29, 9.55, 34.4], [0.3, 8.43, 33.66], [2.29, 7.31, 32.92], [0.27, 8.39, 31.34], [2.25, 7.26, 30.71], [2.24, 9.57, 30.02], [2.22, 7.25, 28.48], [2.23, 9.38, 27.82], [0.24, 8.51, 27.14], [0.31, 6.23, 43.6], [2.29, 5.1, 42.84], [0.31, 3.98, 42.08], [2.29, 5.08, 40.54], [0.3, 3.96, 39.79], [0.3, 6.2, 39.04], [0.3, 3.94, 37.46], [0.3, 6.18, 36.72], [2.29, 5.07, 35.98], [0.3, 6.18, 34.4], [2.29, 5.06, 33.66], [0.3, 3.95, 32.92], [2.27, 4.98, 31.32], [0.3, 3.91, 30.57], [0.25, 6.12, 29.87], [0.29, 4.11, 27.99], [0.2, 6.4, 27.57], [2.17, 5.65, 26.62]], "relaxed_positions_A": [[0.01, 0.02, 6.84], [1.98, 1.97, 6.8], [2.0, 2.07, 8.69], [1.99, 3.97, 8.7], [3.97, 1.98, 8.71], [0.0, 0.01, 10.75], [1.99, 1.97, 10.74], [1.99, 2.09, 12.71], [1.99, 3.95, 12.71], [0.0, 1.97, 12.71], [0.0, 0.01, 14.69], [1.99, 1.97, 14.69], [1.99, 2.09, 16.68], [1.99, 3.95, 16.68], [0.0, 1.97, 16.68], [0.0, 0.01, 18.67], [1.99, 1.97, 18.67], [1.9, 2.13, 20.69], [2.0, 3.99, 20.7], [0.02, 2.0, 20.64], [3.91, 20.14, 22.62], [1.93, 1.95, 22.6], [1.75, 1.85, 24.56], [1.99, 3.64, 24.88], [3.92, 1.8, 24.48], [0.01, 4.06, 6.84], [1.98, 6.01, 6.8], [2.0, 6.11, 8.69], [1.99, 8.01, 8.7], [3.97, 6.02, 8.71], [0.0, 4.05, 10.75], [1.99, 6.01, 10.74], [1.99, 6.13, 12.71], [1.99, 7.99, 12.71], [0.0, 6.01, 12.71], [0.0, 4.05, 14.69], [1.99, 6.01, 14.69], [1.99, 6.13, 16.68], [1.99, 7.99, 16.68], [0.0, 6.01, 16.68], [0.0, 4.05, 18.67], [1.99, 6.01, 18.67], [1.91, 6.1, 20.66], [2.02, 7.96, 20.68], [0.06, 6.01, 20.72], [3.92, 4.03, 22.9], [2.03, 6.04, 22.82], [1.97, 6.3, 24.68], [2.06, 8.08, 24.76], [0.12, 6.08, 24.88], [0.01, 8.1, 6.84], [1.98, 10.04, 6.8], [2.0, 10.15, 8.69], [1.99, 12.04, 8.7], [3.97, 10.06, 8.71], [0.0, 8.09, 10.75], [1.99, 10.05, 10.74], [1.99, 10.16, 12.71], [1.99, 12.03, 12.71], [0.0, 10.05, 12.71], [0.0, 8.09, 14.69], [1.99, 10.05, 14.69], [1.99, 10.16, 16.68], [1.99, 12.03, 16.68], [0.0, 10.05, 16.68], [0.0, 8.09, 18.67], [1.99, 10.05, 18.67], [1.94, 10.16, 20.64], [2.0, 12.01, 20.64], [0.05, 10.03, 20.65], [3.97, 8.13, 22.74], [2.02, 10.02, 22.62], [1.9, 10.34, 24.51], [1.99, 12.13, 24.3], [0.09, 10.21, 24.6], [0.01, 12.13, 6.84], [1.98, 14.08, 6.8], [2.0, 14.19, 8.69], [1.99, 16.08, 8.7], [3.97, 14.09, 8.71], [0.0, 12.13, 10.75], [1.99, 14.09, 10.74], [1.99, 14.2, 12.71], [1.99, 16.07, 12.71], [0.0, 14.09, 12.71], [0.0, 12.13, 14.69], [1.99, 14.09, 14.69], [1.99, 14.2, 16.68], [1.99, 16.07, 16.68], [0.0, 14.09, 16.68], [0.0, 12.13, 18.67], [1.99, 14.09, 18.67], [1.95, 14.25, 20.62], [2.01, 16.07, 20.61], [0.04, 14.11, 20.63], [3.97, 12.17, 22.57], [2.02, 14.21, 22.62], [2.11, 14.18, 24.53], [2.03, 15.99, 24.82], [3.97, 13.97, 24.67], [0.01, 16.17, 6.84], [1.98, 18.12, 6.8], [2.0, 18.23, 8.69], [1.99, 20.12, 8.7], [3.97, 18.13, 8.71], [0.0, 16.17, 10.75], [1.99, 18.12, 10.74], [1.99, 18.24, 12.71], [1.99, 20.1, 12.71], [0.0, 18.13, 12.71], [0.0, 16.16, 14.69], [1.99, 18.13, 14.69], [1.99, 18.24, 16.68], [1.99, 20.1, 16.68], [0.0, 18.13, 16.68], [0.0, 16.16, 18.67], [1.99, 18.13, 18.67], [1.93, 18.23, 20.63], [1.99, 20.07, 20.65], [0.04, 18.09, 20.65], [0.03, 16.17, 22.71], [2.03, 18.03, 22.64], [1.92, 18.21, 24.57], [1.99, 20.02, 24.54], [0.11, 18.08, 24.63], [2.31, 2.86, 43.57], [0.32, 1.73, 42.81], [2.31, 0.62, 42.05], [0.32, 1.71, 40.5], [2.3, 0.59, 39.76], [2.3, 2.83, 39.01], [2.3, 0.57, 37.43], [2.3, 2.82, 36.69], [0.31, 1.7, 35.95], [2.3, 2.81, 34.37], [0.31, 1.69, 33.63], [2.3, 0.58, 32.89], [0.34, 1.73, 31.27], [2.39, 0.5, 30.51], [2.31, 2.86, 29.55], [2.53, 0.09, 28.3], [2.31, 3.39, 27.22], [1.43, 1.51, 26.58], [0.32, 19.69, 43.57], [2.31, 18.55, 42.81], [0.32, 17.44, 42.05], [2.3, 18.53, 40.5], [0.31, 17.41, 39.76], [0.32, 19.66, 39.01], [0.31, 17.39, 37.43], [0.31, 19.64, 36.69], [2.3, 18.52, 35.95], [0.31, 19.64, 34.37], [2.3, 18.52, 33.63], [0.31, 17.4, 32.89], [2.35, 18.43, 31.28], [0.32, 17.36, 30.5], [0.45, 19.63, 29.89], [0.28, 17.45, 28.2], [0.51, 19.57, 27.45], [2.19, 18.22, 26.56], [2.31, 16.32, 43.57], [0.32, 15.19, 42.81], [2.31, 14.07, 42.05], [0.32, 15.17, 40.5], [2.3, 14.05, 39.76], [2.3, 16.29, 39.01], [2.3, 14.03, 37.43], [2.3, 16.28, 36.69], [0.31, 15.16, 35.95], [2.3, 16.27, 34.37], [0.31, 15.15, 33.63], [2.3, 14.04, 32.89], [0.3, 15.17, 31.34], [2.31, 14.04, 30.61], [2.25, 16.13, 29.69], [0.08, 14.84, 27.67], [2.1, 16.06, 27.38], [2.06, 13.7, 26.54], [0.32, 12.96, 43.57], [2.31, 11.82, 42.81], [0.32, 10.71, 42.05], [2.3, 11.8, 40.5], [0.31, 10.68, 39.76], [0.32, 12.93, 39.01], [0.31, 10.66, 37.43], [0.31, 12.91, 36.69], [2.3, 11.79, 35.95], [0.31, 12.91, 34.37], [2.3, 11.79, 33.63], [0.31, 10.67, 32.89], [2.29, 11.83, 31.33], [0.28, 10.76, 30.59], [0.32, 12.99, 29.84], [0.16, 10.83, 28.32], [0.09, 12.62, 26.79], [2.11, 11.04, 26.46], [2.31, 9.59, 43.57], [0.32, 8.46, 42.81], [2.31, 7.34, 42.05], [0.32, 8.44, 40.5], [2.3, 7.32, 39.76], [2.3, 9.56, 39.01], [2.3, 7.3, 37.43], [2.3, 9.55, 36.69], [0.31, 8.43, 35.95], [2.3, 9.54, 34.37], [0.31, 8.42, 33.63], [2.3, 7.31, 32.89], [0.28, 8.38, 31.33], [2.26, 7.26, 30.67], [2.25, 9.56, 30.0], [2.23, 7.25, 28.46], [2.26, 9.38, 27.8], [0.26, 8.52, 27.17], [0.32, 6.23, 43.57], [2.31, 5.09, 42.81], [0.32, 3.98, 42.05], [2.3, 5.07, 40.5], [0.31, 3.95, 39.76], [0.32, 6.2, 39.01], [0.31, 3.93, 37.43], [0.31, 6.18, 36.69], [2.3, 5.06, 35.95], [0.31, 6.18, 34.37], [2.3, 5.06, 33.63], [0.31, 3.94, 32.89], [2.28, 4.97, 31.31], [0.31, 3.9, 30.52], [0.27, 6.12, 29.86], [0.31, 4.11, 28.01], [0.21, 6.39, 27.53], [2.18, 5.63, 26.63]], "largest_force_eV_per_A": 0.046}, "notes_on_the_results": {"warnings": ["The joined cell has rearranged, moving an atom of F in CaF₂ by 2.3 Å, and another search could end elsewhere."]}, "run_times": ["structure search with the learned potential PET-MAD and D3 (233 atoms): 462 s on 16 vCPUs (AMD EPYC).", "r²SCAN+rVV10 potentials and edges of a bulk crystal in our DFT code, 2 runs (3 to 5 atoms): 7 to 9 s each on 16 vCPUs (Intel Xeon).", "HSE06 band edges of a bulk crystal in our DFT code, 2 runs (3 to 5 atoms): 5 to 14 s each on 16 vCPUs (Intel Xeon).", "r²SCAN+rVV10 relaxation of a slab in our DFT code, 5 runs (108 to 233 atoms): 52 to 1,506 s each on 16 vCPUs (AMD EPYC, Intel Xeon).", "r²SCAN+rVV10 single point of a slab in our DFT code, 2 runs (233 atoms): 251 to 318 s each on 60 vCPUs (AMD EPYC).", "r²SCAN+rVV10 single point of a slab in our DFT code, 3 runs (108 to 125 atoms): 88 to 148 s each on 16 vCPUs (AMD EPYC)."]}